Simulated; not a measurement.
{"material": "P4₂/nmc ZrO₂(100) on Ia-3 Y₂O₃(110)", "family": "junctions of semiconductors and insulators", "design": {"substrate": "Y2O3", "film": "ZrO2 P4_2/nmc", "fit": 1}, "method": "One abrupt interface between two stoichiometric slabs in vacuum, at 0 K, with the film strained to the substrate. Indices are on the axes of each space group's standard setting. Each crystal was relaxed beforehand in r²SCAN+rVV10 in VASP. The learned potential PET-MAD ranked its faces and endings, and with D3 chose the arrangement, and but for magnetic metals and some other magnets set the film's thinning and inner displacements and each slab's far face, which DFT holds as they are. r²SCAN+rVV10 in our DFT code (PAW, 480 eV, dipole correction) relaxed up to 6 Å on each side of the interface, and the same atoms of each slab alone, for up to three pairs of endings. The values are those of the pair with the highest work of separation less the cost of its two cuts, which is the potential's less what the bare slabs gain in DFT. Band edges are those of the unstrained bulk crystals in HSE06, plus any spin–orbit shift from r²SCAN in VASP, lined up by the atoms' potentials in each slab's middle, and followed to the interface along any field there.", "check_against_measurements": {"summary": "The valence offsets were compared with published measurements on 103 pairs, whatever face was measured, and the conduction offsets on 40, many of them derived from measured gaps. They were 0.91 and 0.93 eV off (root mean square). Half of the valence offsets were within 0.38 eV, but 19 missed by over 1 eV, and the worst by 3.9 eV. Sorted afterwards, those with a face that is said to be made neutral by a partly filled plane, or with a warning of a field, did no better than predicting no change, and those with a gap of over 6 eV were about 1.2 eV off. The work and the dipole are unchecked. About a fifth of the library was added after this comparison: most of its magnets, ordered alloys and semimetals, every crystal of over 24 atoms, and those with Pr, Nd or a noble gas.", "properties": {"valence offset": {"bar": "missed, with a mean error in a change of 0.92 eV, against a bar of 0.35 and 1.76 for predicting no change", "least_change_taken_as_resolved": "0.95 eV"}, "conduction offset": {"bar": "missed, with a mean error in a change of 0.70 eV, against a bar of 0.35 and 1.42 for predicting no change", "least_change_taken_as_resolved": "0.95 eV"}}}, "warnings": ["Only those faces of Y₂O₃ that have small cells were tried, so it may have one of lower energy.", "Nothing tests whether the two crystals would react, or whether this interface could be grown. Other faces, endings or oxygen contents can give very different values."], "substrate": {"formula": "Y2O3", "space_group": "Ia-3", "lattice_lengths_A": [10.585, 10.585, 10.585], "face": "(110)", "cells_in_the_ending": 1, "outer_planes_before_relaxing": "YO₃, Y₃O₂ at 0.4 Å, O at 0.6 Å, Y₃O₃ at 2.1 Å", "hse06_gap_eV": 5.68, "r2scan_rvv10_gap_without_spin_orbit_coupling_eV": 4.61, "spin_orbit_coupling_included": true, "bare_ionisation_energy_eV": 6.1, "bare_electron_affinity_eV": 0.42}, "film": {"formula": "ZrO2", "space_group": "P4_2/nmc", "lattice_lengths_A": [3.596, 3.596, 5.201], "face": "(100)", "cells_in_the_ending": 1, "outer_planes_before_relaxing": "ZrO₂, ZrO₂ at 1.8 Å", "note": "The lattice lengths are the unstrained crystal's, and the bare levels the strained film's.", "hse06_gap_eV": 5.69, "r2scan_rvv10_gap_without_spin_orbit_coupling_eV": 4.58, "spin_orbit_coupling_included": true, "bare_ionisation_energy_eV": 6.95, "bare_electron_affinity_eV": 1.25}, "fit": "4 cells of ZrO₂(100) on 1 of Y₂O₃(110), with [021] along [1-1-1], in 79.2 Å² and 232 atoms; the film is strained by +4.1% and +1.8% in the plane and −2.3% along its normal", "values": {"valence_offset_eV": 0.29, "conduction_offset_eV": 0.3, "work_of_separation_J_per_m2": 3.12, "shortest_distance_across_A": 2.1, "interface_dipole_eV": 1.14, "alignment": "staggered (type II), with the lower conduction edge in Y₂O₃ and the higher valence edge in ZrO₂"}, "standard_errors": {"work_of_separation_J_per_m2": 0.01, "valence_offset_eV": 0.01, "conduction_offset_eV": 0.01, "interface_dipole_eV": 0.1, "shortest_distance_across_A": 0.01}, "definitions": {"valence_offset_eV": "The film's valence edge less the substrate's.", "conduction_offset_eV": "The film's conduction edge less the substrate's.", "work_of_separation_J_per_m2": "The energy to part the interface into two relaxed slabs, with the film still strained.", "shortest_distance_across_A": "The shortest distance between an atom of the substrate and one of the film.", "interface_dipole_eV": "How far joining raises the film's levels against the substrate's, from where a common vacuum level puts them.", "standard_errors": "Rough allowances for tied endings, a field in a slab, charge in r²SCAN's bands or a semimetal's gap on the k-mesh. They aren't statistical, and leave out the method's own error."}, "search": ["the learned potential PET-MAD, with D3's dispersion, relaxed 32 placings of 2 pairs of endings, and has a work of separation of 3.21 J/m² for this one", "Y₂O₃ ends, before relaxing and in one cell of its face, in YO₃, Y₃O₂ at 0.4 Å, O at 0.6 Å, Y₃O₃ at 2.1 Å", "ZrO₂ ends, before relaxing and in one cell of its face, in ZrO₂, ZrO₂ at 1.8 Å"], "other_endings": ["in the same DFT with Y₂O₃ ending in Y₃O₃, YO₃ at 0.4 Å, YO₃ at 1.9 Å, Y₃O₂ at 2.2 Å, which ranks 0.01 J/m² behind: valence offset +0.30 eV, conduction offset +0.31 eV, dipole +1.33 eV and work of separation 3.11 J/m² (its joined cell's furthest atom, of O, moved 0.42 Å)", "another pair of endings ties with the first, in this ranking or in the potential's alone, so its values could have come first"], "bonding": "shortest distance across 2.10 Å (Zr–O, the film's atom first); contacts within 1.17 times their covalent radii and 0.7 Å of both atoms' shortest: Zr–O 7.6 per nm² at 2.10–2.30 Å, O–Y 10.1 per nm² at 2.16–2.37 Å", "structure": {"cell_A": [[9.167, 0.0, 0.0], [-3.056, 8.643, 0.0], [0.0, 0.0, 50.4]], "symbols": "Y O O O Y Y O O O Y O Y O O Y Y O O Y O Y O O O Y Y O O O Y O Y O O Y Y O O Y O Y O O O Y Y O O O Y O Y O O Y Y O O Y O Y O O O Y Y O O O Y O Y O O Y Y O O Y O Y O O O Y Y O O O Y O Y O O Y Y O O Y O Zr O O Zr O O Zr O O Zr O O Zr O O Zr O O Zr O O Zr O O Zr O O Zr O O Zr O O Zr O O Zr O O Zr O O Zr O O Zr O O Zr O O Zr O O Zr O O Zr O O Zr O O Zr O O Zr O O Zr O O Zr O O Zr O O Zr O O Zr O O Zr O O Zr O O Zr O O Zr O O Zr O O Zr O O Zr O O Zr O O Zr O O Zr O O Zr O O Zr O O Zr O O Zr O O Zr O O Zr O O", "substrate_atoms": 100, "positions_from_the_learned_potential_A": [[1.74, 5.12, 7.04], [5.42, 8.01, 7.01], [5.15, 0.82, 6.99], [3.93, 5.14, 7.08], [4.38, 2.93, 7.24], [-1.75, 7.26, 7.26], [6.49, 3.27, 7.39], [2.05, 3.07, 7.33], [-0.43, 5.52, 7.2], [7.31, 1.18, 7.42], [-0.76, 8.55, 8.62], [4.39, 6.61, 8.62], [2.04, 6.4, 8.75], [-0.49, 2.27, 8.91], [-1.5, 4.28, 8.87], [1.5, 8.62, 8.94], [6.6, 6.33, 9.03], [4.02, 2.17, 9.27], [1.69, 2.01, 9.22], [6.79, 0.09, 9.27], [-1.33, 7.4, 10.64], [6.59, 3.25, 10.68], [4.07, 5.61, 10.66], [-0.47, 5.26, 10.77], [1.73, 5.68, 10.87], [7.82, 1.37, 10.85], [2.05, 3.47, 10.93], [0.84, 7.84, 11.01], [0.85, 0.79, 11.02], [4.4, 3.39, 11.09], [3.92, 8.64, 12.4], [7.44, 4.46, 12.47], [-2.33, 6.71, 12.48], [3.78, 1.84, 12.64], [4.58, 6.48, 12.72], [1.53, 2.16, 12.72], [-0.73, 2.48, 12.8], [2.33, 6.25, 12.95], [1.73, 8.5, 12.96], [5.25, 4.33, 13.04], [7.84, 0.94, 14.34], [2.19, 3.52, 14.42], [-0.86, 5.12, 14.43], [0.99, 0.85, 14.51], [-1.73, 7.28, 14.59], [4.38, 2.96, 14.59], [0.47, 7.7, 14.67], [5.12, 7.38, 14.74], [5.64, 1.08, 14.75], [1.33, 5.54, 14.83], [5.38, 4.23, 16.14], [1.33, 2.3, 16.22], [8.17, 2.12, 16.22], [2.58, 6.62, 16.38], [4.58, 0.0, 16.46], [-1.53, 4.32, 16.46], [3.53, 2.02, 16.54], [-2.06, 6.52, 16.7], [4.78, 6.34, 16.7], [0.73, 4.41, 16.78], [4.78, 3.1, 18.09], [0.47, 7.56, 18.17], [0.99, 1.27, 18.18], [5.64, 0.94, 18.25], [7.84, 1.36, 18.33], [1.73, 5.68, 18.33], [5.12, 7.79, 18.41], [6.97, 3.52, 18.49], [3.92, 5.13, 18.49], [-1.73, 7.7, 18.57], [0.87, 4.34, 19.88], [4.38, 0.14, 19.98], [3.77, 2.39, 19.94], [6.84, 6.17, 20.13], [1.52, 2.18, 20.17], [4.58, 6.48, 20.23], [2.34, 6.81, 20.3], [8.44, 1.92, 20.43], [-1.31, 4.18, 20.42], [2.19, 0.01, 20.55], [1.74, 5.3, 21.88], [5.27, 7.81, 21.97], [5.17, 0.79, 21.98], [4.05, 5.22, 22.04], [4.38, 3.01, 22.01], [-1.71, 7.26, 22.06], [6.59, 3.36, 22.1], [2.02, 3.09, 22.17], [-0.45, 5.38, 22.23], [7.38, 1.17, 22.27], [-0.78, 8.49, 23.75], [4.41, 6.65, 23.87], [2.05, 6.39, 23.89], [-0.53, 2.16, 23.89], [7.68, 4.22, 23.89], [4.56, 0.06, 24.15], [6.68, 6.27, 24.0], [3.99, 2.43, 24.07], [1.69, 2.02, 24.08], [6.81, 0.17, 24.23], [-1.24, 8.07, 43.1], [0.93, 1.39, 43.41], [5.66, 8.0, 43.38], [1.8, 2.6, 41.89], [2.64, 0.57, 41.63], [-1.95, 6.99, 41.59], [-1.46, 7.76, 39.7], [0.58, 0.9, 39.68], [5.21, 7.37, 39.86], [1.54, 2.24, 38.07], [2.5, 0.36, 38.07], [-2.09, 6.83, 38.07], [-1.48, 7.69, 36.31], [0.62, 0.93, 36.31], [5.22, 7.42, 36.31], [1.54, 2.24, 34.55], [2.5, 0.36, 34.55], [-2.09, 6.83, 34.55], [-1.48, 7.69, 32.8], [0.62, 0.93, 32.8], [5.22, 7.42, 32.8], [1.54, 2.24, 31.04], [2.5, 0.36, 31.04], [-2.09, 6.83, 31.04], [-1.43, 7.66, 29.24], [0.57, 0.91, 29.26], [5.25, 7.37, 29.24], [1.61, 2.21, 27.55], [2.63, 0.47, 27.88], [-1.95, 6.77, 27.43], [-1.54, 7.38, 25.52], [0.85, 0.81, 25.89], [5.34, 7.54, 25.81], [1.82, 5.91, 43.1], [0.93, 7.87, 43.41], [-0.45, 5.84, 43.38], [4.86, 0.44, 41.89], [2.64, 7.05, 41.63], [1.1, 4.82, 41.59], [1.59, 5.6, 39.7], [0.58, 7.38, 39.68], [-0.9, 5.21, 39.86], [4.6, 0.08, 38.07], [2.5, 6.84, 38.07], [0.97, 4.67, 38.07], [1.58, 5.53, 36.31], [0.62, 7.41, 36.31], [-0.9, 5.26, 36.31], [4.6, 0.08, 34.55], [2.5, 6.84, 34.55], [0.97, 4.67, 34.55], [1.58, 5.53, 32.8], [0.62, 7.41, 32.8], [-0.9, 5.26, 32.8], [4.6, 0.08, 31.04], [2.5, 6.84, 31.04], [0.97, 4.67, 31.04], [1.67, 5.45, 29.34], [0.68, 7.32, 29.31], [-1.04, 5.29, 29.29], [1.56, 8.57, 27.59], [2.61, 6.69, 27.4], [0.84, 4.78, 27.63], [1.66, 5.53, 25.87], [0.58, 7.45, 25.94], [-0.59, 5.22, 25.62], [7.93, 1.59, 43.1], [7.04, 3.55, 43.41], [5.66, 1.52, 43.38], [-1.25, 4.76, 41.89], [-0.41, 2.73, 41.63], [7.22, 0.5, 41.59], [7.7, 1.28, 39.7], [6.69, 3.06, 39.68], [5.21, 0.89, 39.86], [-1.51, 4.4, 38.07], [-0.55, 2.52, 38.07], [7.08, 0.35, 38.07], [7.69, 1.21, 36.31], [6.73, 3.09, 36.31], [5.22, 0.94, 36.31], [-1.51, 4.4, 34.55], [-0.55, 2.52, 34.55], [7.08, 0.35, 34.55], [7.69, 1.21, 32.8], [6.73, 3.09, 32.8], [5.22, 0.94, 32.8], [-1.51, 4.4, 31.04], [-0.55, 2.52, 31.04], [7.08, 0.35, 31.04], [7.69, 1.19, 29.27], [6.78, 3.06, 29.27], [5.17, 1.0, 29.28], [-1.36, 4.42, 27.46], [-0.54, 2.49, 27.39], [7.04, 0.34, 27.51], [7.92, 1.07, 25.78], [6.68, 3.12, 25.62], [4.91, 1.12, 26.05], [4.88, 3.75, 43.1], [3.99, 5.71, 43.41], [2.61, 3.68, 43.38], [4.86, 6.92, 41.89], [5.7, 4.89, 41.63], [4.16, 2.66, 41.59], [4.65, 3.44, 39.7], [3.63, 5.22, 39.68], [2.16, 3.05, 39.86], [4.6, 6.56, 38.07], [5.56, 4.68, 38.07], [4.02, 2.51, 38.07], [4.64, 3.37, 36.31], [3.68, 5.25, 36.31], [2.16, 3.1, 36.31], [4.6, 6.56, 34.55], [5.56, 4.68, 34.55], [4.02, 2.51, 34.55], [4.64, 3.37, 32.8], [3.68, 5.25, 32.8], [2.16, 3.1, 32.8], [4.6, 6.56, 31.04], [5.56, 4.68, 31.04], [4.02, 2.51, 31.04], [4.73, 3.37, 29.33], [3.72, 5.23, 29.33], [1.98, 3.17, 29.33], [4.75, 6.5, 27.46], [5.66, 4.65, 27.52], [3.74, 2.85, 27.61], [4.65, 3.24, 25.88], [3.87, 5.21, 25.6], [1.89, 3.39, 25.73]], "relaxed_positions_A": [[1.74, 5.12, 7.04], [5.42, 8.01, 7.01], [5.15, 0.82, 6.99], [3.93, 5.14, 7.08], [4.38, 2.93, 7.24], [-1.75, 7.26, 7.26], [6.49, 3.27, 7.39], [2.05, 3.07, 7.33], [-0.43, 5.52, 7.2], [7.31, 1.18, 7.42], [-0.76, 8.55, 8.62], [4.39, 6.61, 8.62], [2.04, 6.4, 8.75], [-0.49, 2.27, 8.91], [-1.5, 4.28, 8.87], [1.5, 8.62, 8.94], [6.6, 6.33, 9.03], [4.02, 2.17, 9.27], [1.69, 2.01, 9.22], [6.79, 0.09, 9.27], [-1.33, 7.4, 10.64], [6.59, 3.25, 10.68], [4.07, 5.61, 10.66], [-0.47, 5.26, 10.77], [1.73, 5.68, 10.87], [7.82, 1.37, 10.85], [2.05, 3.47, 10.93], [0.84, 7.84, 11.01], [0.85, 0.79, 11.02], [4.4, 3.39, 11.09], [3.92, 8.64, 12.4], [7.44, 4.46, 12.47], [-2.33, 6.71, 12.48], [3.78, 1.84, 12.64], [4.58, 6.48, 12.72], [1.53, 2.16, 12.72], [-0.73, 2.48, 12.8], [2.33, 6.25, 12.95], [1.73, 8.5, 12.96], [5.25, 4.33, 13.04], [7.84, 0.94, 14.34], [2.19, 3.52, 14.42], [-0.86, 5.12, 14.43], [0.99, 0.85, 14.51], [-1.73, 7.28, 14.59], [4.38, 2.96, 14.59], [0.47, 7.7, 14.67], [5.12, 7.38, 14.74], [5.64, 1.08, 14.75], [1.33, 5.54, 14.83], [5.38, 4.23, 16.14], [1.33, 2.3, 16.22], [8.17, 2.12, 16.22], [2.58, 6.62, 16.38], [4.58, 0.0, 16.46], [-1.53, 4.32, 16.46], [3.53, 2.02, 16.54], [-2.06, 6.52, 16.7], [4.78, 6.34, 16.7], [0.73, 4.41, 16.78], [4.78, 3.1, 18.09], [0.47, 7.56, 18.17], [0.99, 1.27, 18.18], [5.64, 0.94, 18.25], [7.84, 1.36, 18.33], [1.73, 5.68, 18.33], [5.12, 7.79, 18.41], [6.97, 3.52, 18.49], [3.92, 5.13, 18.49], [-1.73, 7.7, 18.57], [0.87, 4.33, 19.88], [4.37, 0.14, 19.98], [3.77, 2.39, 19.94], [6.84, 6.16, 20.12], [1.52, 2.18, 20.18], [4.58, 6.49, 20.23], [2.33, 6.81, 20.3], [8.44, 1.92, 20.43], [-1.31, 4.18, 20.42], [2.19, 0.01, 20.54], [1.74, 5.3, 21.87], [5.26, 7.81, 21.97], [5.17, 0.79, 21.97], [4.05, 5.21, 22.03], [4.38, 3.01, 22.01], [-1.71, 7.25, 22.06], [6.59, 3.36, 22.1], [2.02, 3.09, 22.17], [-0.45, 5.37, 22.22], [7.37, 1.17, 22.28], [-0.78, 8.48, 23.75], [4.41, 6.65, 23.87], [2.05, 6.39, 23.88], [-0.52, 2.15, 23.88], [7.68, 4.22, 23.89], [4.56, 0.06, 24.14], [6.68, 6.26, 23.99], [3.99, 2.42, 24.07], [1.69, 2.01, 24.08], [6.8, 0.17, 24.23], [-1.23, 8.07, 43.09], [0.93, 1.38, 43.4], [5.66, 8.0, 43.38], [1.8, 2.6, 41.88], [2.64, 0.57, 41.62], [-1.95, 6.98, 41.59], [-1.46, 7.76, 39.7], [0.58, 0.89, 39.67], [5.21, 7.37, 39.86], [1.54, 2.24, 38.06], [2.51, 0.36, 38.06], [-2.09, 6.82, 38.06], [-1.47, 7.69, 36.3], [0.62, 0.93, 36.3], [5.22, 7.42, 36.3], [1.54, 2.24, 34.55], [2.51, 0.36, 34.55], [-2.09, 6.82, 34.55], [-1.47, 7.69, 32.79], [0.62, 0.93, 32.79], [5.22, 7.42, 32.79], [1.54, 2.24, 31.04], [2.51, 0.36, 31.03], [-2.09, 6.82, 31.04], [-1.43, 7.67, 29.24], [0.58, 0.92, 29.26], [5.26, 7.37, 29.23], [1.6, 2.22, 27.55], [2.62, 0.47, 27.87], [-1.95, 6.76, 27.42], [-1.55, 7.38, 25.51], [0.86, 0.81, 25.89], [5.35, 7.54, 25.79], [1.82, 5.91, 43.09], [0.93, 7.86, 43.4], [-0.45, 5.84, 43.38], [4.86, 0.44, 41.88], [2.64, 7.05, 41.62], [1.11, 4.82, 41.59], [1.59, 5.59, 39.7], [0.58, 7.38, 39.67], [-0.9, 5.21, 39.86], [4.6, 0.08, 38.06], [2.51, 6.84, 38.06], [0.97, 4.66, 38.06], [1.58, 5.53, 36.3], [0.62, 7.41, 36.3], [-0.89, 5.26, 36.3], [4.6, 0.08, 34.55], [2.51, 6.84, 34.55], [0.97, 4.66, 34.55], [1.58, 5.53, 32.79], [0.62, 7.41, 32.79], [-0.89, 5.26, 32.79], [4.6, 0.08, 31.04], [2.51, 6.84, 31.03], [0.97, 4.66, 31.04], [1.67, 5.46, 29.34], [0.68, 7.33, 29.3], [-1.02, 5.29, 29.29], [1.56, 8.57, 27.59], [2.62, 6.7, 27.4], [0.84, 4.77, 27.62], [1.66, 5.54, 25.87], [0.59, 7.45, 25.93], [-0.59, 5.23, 25.61], [7.93, 1.59, 43.09], [7.04, 3.54, 43.4], [5.66, 1.52, 43.38], [-1.25, 4.76, 41.88], [-0.41, 2.73, 41.62], [7.22, 0.5, 41.59], [7.71, 1.27, 39.7], [6.69, 3.05, 39.67], [5.21, 0.89, 39.86], [-1.51, 4.4, 38.06], [-0.55, 2.52, 38.06], [7.08, 0.34, 38.06], [7.69, 1.21, 36.3], [6.73, 3.09, 36.3], [5.22, 0.94, 36.3], [-1.51, 4.4, 34.55], [-0.55, 2.52, 34.55], [7.08, 0.34, 34.55], [7.69, 1.21, 32.79], [6.73, 3.09, 32.79], [5.22, 0.94, 32.79], [-1.51, 4.4, 31.04], [-0.55, 2.52, 31.03], [7.08, 0.34, 31.04], [7.69, 1.19, 29.27], [6.79, 3.07, 29.26], [5.18, 1.0, 29.27], [-1.36, 4.43, 27.47], [-0.54, 2.49, 27.39], [7.05, 0.34, 27.5], [7.92, 1.07, 25.78], [6.69, 3.12, 25.61], [4.93, 1.13, 26.04], [4.88, 3.75, 43.09], [3.99, 5.7, 43.4], [2.61, 3.68, 43.38], [4.86, 6.92, 41.88], [5.7, 4.89, 41.62], [4.16, 2.66, 41.59], [4.65, 3.43, 39.7], [3.63, 5.21, 39.67], [2.16, 3.05, 39.86], [4.6, 6.56, 38.06], [5.56, 4.68, 38.06], [4.03, 2.5, 38.06], [4.64, 3.37, 36.3], [3.68, 5.25, 36.3], [2.16, 3.1, 36.3], [4.6, 6.56, 34.55], [5.56, 4.68, 34.55], [4.03, 2.5, 34.55], [4.64, 3.37, 32.79], [3.68, 5.25, 32.79], [2.16, 3.1, 32.79], [4.6, 6.56, 31.04], [5.56, 4.68, 31.03], [4.03, 2.5, 31.04], [4.73, 3.37, 29.32], [3.73, 5.23, 29.32], [1.99, 3.17, 29.32], [4.75, 6.5, 27.46], [5.66, 4.65, 27.52], [3.74, 2.85, 27.6], [4.65, 3.24, 25.88], [3.87, 5.22, 25.6], [1.88, 3.39, 25.72]], "largest_force_eV_per_A": 0.01}, "run_times": ["structure search with the learned potential PET-MAD and D3 (232 atoms): 716 s on 16 vCPUs (AMD EPYC).", "r²SCAN+rVV10 potentials and edges of a bulk crystal in our DFT code, 2 runs (6 to 40 atoms): 4 to 9 s each on 16 vCPUs (AMD EPYC).", "HSE06 band edges of a bulk crystal in our DFT code (40 atoms): 12 s on 60 vCPUs (AMD EPYC).", "HSE06 band edges of a bulk crystal in our DFT code (6 atoms): 6 s on 16 vCPUs (AMD EPYC).", "r²SCAN+rVV10 relaxation of a slab in our DFT code, 5 runs (100 to 232 atoms): 61 to 1,086 s each on 16 vCPUs (AMD EPYC, Intel Xeon).", "r²SCAN+rVV10 single point of a slab in our DFT code, 2 runs (232 atoms): 325 to 334 s each on 60 vCPUs (AMD EPYC).", "r²SCAN+rVV10 single point of a slab in our DFT code, 3 runs (100 to 132 atoms): 76 to 141 s each on 16 vCPUs (AMD EPYC)."]}